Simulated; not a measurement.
{"property": "segregation of a dopant, solute or vacancy to a planar fault", "host": "Re", "host_structure": "hcp", "fault": "I2 stacking fault on (0 0 0 1)", "guest": "interstitial C", "series": ["Interstitials at the I2 stacking fault on (0 0 0 1) in hcp Re"], "definition": "A segregation energy is that of the cell with the guest at a site, less that with it at the reference, 11.2 Å from the fault's middle. A negative one means that the fault binds the guest.", "method": "r²SCAN, with plane waves and PAW, in a fixed periodic cell of 144 sites, in which the faults lie 27 Å apart and the guest 9.6 Å from its images. The learned potential PET-MAD, which knows no charge, relaxed 12 starts, in the empty spheres near the fault and far from it. r²SCAN relaxed every atom from 4 starts, among them the potential's lowest forms, keeping each start's symmetry. The plane waves faded out smoothly about a cutoff of 420 eV, with Gaussian smearing of 0.2 eV, and energies are taken to zero width. It was relaxed on 4×4×1 k-points, and its energy is on 7×7×2. The DFT code's search for lower electronic states ran on each final structure, on the coarser mesh, and included magnetic ones. PBEsol and RPBE repeated the main sites as single points on r²SCAN's structures, at 390 and 390 eV. The structures were scaled by 0.997 for PBEsol and 1.009 for RPBE, which brings the pure host to that functional's own volume. There is no spin–orbit coupling, and no vibration or temperature. Neighbours are listed out to 3.34 Å, or to 1.22 times the nearest one's distance if that is more.", "known_errors": "These segregation energies haven't been checked against measurements. Wider or longer cells, or denser k-meshes, moved the energies of ten substitutional solutes in nonmagnetic elemental metals by 0.005 eV (5%) on average, and at most by 0.02. Larger cells weren't tried in compounds. A search with three times the starts and no symmetry changed one of 13 cases drawn at random, none of them an interstitial, by over 0.01 eV. That was Ni in TiN, by 0.06, which can leave its site in several directions. A metal's expansion is an estimate, corrected by the finer mesh's stress and a guessed stiffness, and can differ by 0.05 Å from its relaxed structure's.", "segregation_energy_on_the_lowest_site_found_in_the_fault's_own_layers_eV": {"r2SCAN": 0.034, "PBEsol": -0.004, "RPBE": 0.01}, "agreement": "A method is within 0.01 of zero, so the sign is unsure. They span 0.038, or 238% of their mean size.", "sites": [{"height_ang": 0.0, "segregation_energy_eV": {"r2SCAN": 0.119}, "r2SCAN": {"neighbours_ang": "6 Re at 2.058", "bader_charge_e": -1.41, "segregation_on_the_coarser_mesh_eV": 0.196}}, {"height_ang": -2.22, "segregation_energy_eV": {"r2SCAN": 0.034, "PBEsol": -0.004, "RPBE": 0.01}, "r2SCAN": {"neighbours_ang": "3 Re at 2.040, 3 Re at 2.061", "bader_charge_e": -1.41, "segregation_on_the_coarser_mesh_eV": 0.09}}, {"height_ang": -4.46, "segregation_energy_eV": {"r2SCAN": 0.101}, "r2SCAN": {"neighbours_ang": "6 Re at 2.038", "bader_charge_e": -1.41, "segregation_on_the_coarser_mesh_eV": 0.119}}, {"height_ang": -11.16, "role": "the reference", "stands_at_eV": 0.0, "r2SCAN": {"neighbours_ang": "6 Re at 2.039", "bader_charge_e": -1.42}}], "relaxation_volume_at_the_reference_from_the_cell's_pressure_r2SCAN_ang3": 6.3, "clean_fault_r2SCAN": {"energy_mJ_per_m2": 201, "expansion_along_the_normal_ang": 0.01, "volume_for_each_site_ang3": 14.71}, "perfect_crystal_r2SCAN": {"space_group": "P6_3/mmc (194)", "unstrained_cell_to_which_the_indices_refer": {"a_ang": 2.759, "b_ang": 2.759, "c_ang": 4.461, "alpha": 90.0, "beta": 90.0, "gamma": 120.0}, "bulk_modulus_at_fixed_shape_and_sites_GPa": 387}, "structures_r2SCAN": {"about": "The atoms are those nearest the guest, in Å from it, with z along the fault's normal.", "cell_ang": [[8.276, -4.778, 0.0], [0.0, 9.557, 0.0], [-1.379, -0.796, 26.776]], "at_a_height_of_-2.22_ang": ["C 0.000 0.000 0.000", "Re -0.001 1.680 1.155", "Re 1.454 -0.841 1.155", "Re -1.458 -0.842 1.155", "Re -1.455 0.839 -1.194", "Re -0.001 -1.679 -1.194", "Re 1.456 0.840 -1.196", "Re 0.002 0.001 3.369", "Re 2.779 1.604 1.121", "Re -0.001 -3.212 1.119", "Re -2.782 1.605 1.119", "Re -2.777 -1.603 -1.159", "Re 2.778 -1.603 -1.158", "Re 0.001 3.208 -1.158", "Re -0.003 1.604 -3.344", "Re 1.388 -0.804 -3.344", "Re -1.393 -0.804 -3.345", "Re -1.379 -2.403 3.346", "Re 1.376 -2.404 3.347", "Re -2.771 0.007 3.346", "Re -1.394 2.394 3.347", "Re 1.394 2.396 3.349", "Re 2.772 0.009 3.349", "Re -1.387 3.989 1.110", "Re 2.762 -3.196 1.110", "Re -2.765 -3.197 1.108", "Re -4.151 -0.796 1.108", "Re -2.769 3.193 -1.152", "Re 1.381 -3.995 -1.152", "Re 4.151 0.804 -1.152"], "at_the_reference": ["C 0.000 0.000 0.000", "Re -1.453 0.842 -1.155", "Re 0.003 -1.679 -1.155", "Re -0.002 1.677 1.159", "Re 1.451 -0.840 1.159", "Re -1.455 -0.840 1.157", "Re 1.457 0.841 -1.153", "Re -2.769 -1.599 -1.128", "Re 2.770 1.599 1.133", "Re 2.773 -1.599 -1.129", "Re 0.002 3.201 -1.129", "Re -0.001 -3.201 1.134", "Re -2.773 1.599 1.134", "Re -0.003 1.605 -3.336", "Re 1.389 -0.805 -3.336", "Re -1.394 -0.805 -3.338", "Re -1.390 0.805 3.341", "Re 0.002 -1.606 3.341", "Re 1.394 0.805 3.342", "Re -2.768 3.198 -1.120", "Re 1.386 -3.996 -1.120", "Re -1.385 3.996 1.123", "Re 2.768 -3.197 1.123", "Re 4.156 0.802 -1.120", "Re -2.772 -3.198 1.123", "Re 2.773 3.199 -1.120", "Re -4.155 -0.802 1.123", "Re 2.764 1.596 -3.365", "Re -2.764 -1.596 3.368", "Re -0.003 -3.199 -3.366"]}, "run_times": ["r²SCAN relaxation of the perfect crystal, in the DFT code (2 atoms): 23 s on 8 vCPUs (AMD EPYC).", "r²SCAN relaxation of a fault, with single points of it and of the perfect crystal, in the DFT code (12 atoms): 305 s on 16 vCPUs (AMD EPYC).", "a search of a guest's sites and forms on the learned potential PET-MAD (144 atoms): 70 s on 16 vCPUs (AMD EPYC).", "r²SCAN runs of the wide cell without a guest, in the DFT code, 2 runs (144 atoms): 210 to 672 s each on 16 vCPUs (AMD EPYC, AMD EPYC 9755).", "r²SCAN relaxation and single point of a guest at one site, in the DFT code, 4 runs (145 atoms): 3,317 to 10,525 s each on 16 vCPUs (Intel Xeon).", "PBEsol search for the perfect crystal's volume, in the DFT code (2 atoms): 11 s on 8 vCPUs (AMD EPYC).", "PBEsol single points on r²SCAN's structures, in the DFT code, 2 runs (145 atoms): 1,428 to 1,559 s each on 16 vCPUs (AMD EPYC 9755, Intel Xeon 6975P-C).", "RPBE search for the perfect crystal's volume, in the DFT code (2 atoms): 14 s on 8 vCPUs (AMD EPYC).", "RPBE single points on r²SCAN's structures, in the DFT code, 2 runs (145 atoms): 1,072 to 1,251 s each on 16 vCPUs (AMD EPYC 9755, Intel Xeon 6975P-C)."]}